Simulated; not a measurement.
{"material": "P-3m1 HfTe₂(0001) on P4₁2₁2 TeO₂(110)", "family": "metals on semiconductors and insulators", "design": {"substrate": "TeO2", "film": "HfTe2", "fit": 1}, "method": "One abrupt interface between two stoichiometric slabs in vacuum, at 0 K, with the film strained to the substrate. Each crystal was relaxed beforehand in r²SCAN+rVV10 in VASP. The learned potential PET-MAD ranked its faces and endings, and with D3 chose the arrangement, and but for a ferromagnet set the film's thinning and inner displacements and each slab's far face, which DFT holds as they are. r²SCAN+rVV10 in our DFT code (PAW, 480 eV, dipole correction) relaxed up to 6 Å on each side of the interface, and the same atoms of each slab alone, for up to three pairs of endings. The values are those of the pair with the highest work of separation less what its two cuts cost in the potential. Band edges are those of the unstrained bulk crystals in HSE06, plus any spin–orbit shift from r²SCAN in VASP, lined up by the atoms' potentials in each slab's middle, and followed to the interface along any field there.", "check_against_measurements": {"summary": "The barriers were compared with published measurements on 249 pairs, whatever face was measured and with a pair's two barriers related by its measured gap, and were 0.45 eV off for electrons and 0.53 for holes (root mean square), with the largest misses on wide gaps. Their differences between two substrates under one metal beat predicting none, though for electrons only narrowly without the gaps of over 5 eV, but those between two metals on one substrate didn't: they were 0.44 eV off against 0.38, though 70% of those measured at 0.2 eV or more had the right sign. The works were compared with those of 62 pairs, mostly from liquid drops on ceramics or glass and then raised by 28% (the median by which the solid metals' calculated surface energies exceed their liquids' measured surface tensions), and were 0.76 J/m² too high on average, most of all on nitrides, SiC and diamond, and their differences were worse than predicting none (1.04 against 0.54 J/m²). The dipole is unchecked. Where two metals' barriers were calculated to differ by 0.65 eV or more, the measured difference was typically a third of that, so a ranking of metals is the calculation's, and may not hold in real contacts. The 25 electron barriers that were calculated at 0.6 eV or less, with 1.5 eV or more for holes, were 0.5 eV too low on average. About a fifth of the library was added after this comparison: most of its magnets, ordered alloys and semimetals, every crystal of over 24 atoms, and those with Pr, Nd or a noble gas. Eleven electron barriers with those metals, seven of them Cr's, were then 0.77 eV off, or 0.43 without Cr on BN, which was 2.2 eV too low. Three more were stopped unfinished.", "properties": {"electron barrier": {"bar": "missed, with an error in a change of substrate of 0.63 eV, against a bar of 0.40 and 1.31 for predicting no change", "least_change_taken_as_resolved": "0.65 eV"}, "hole barrier": {"bar": "missed, with an error in a change of substrate of 0.80 eV, against a bar of 0.40 and 1.71 for predicting no change", "least_change_taken_as_resolved": "0.8 eV"}}, "failed": {"a barrier's change between two metals on one substrate": "an error of 0.44 eV, against a bar of 0.40 and 0.38 for predicting no change", "work of separation": "an error in a change of 1.04 J/m², against a bar of 0.45 and 0.54 for predicting no change"}}, "known_limit": "An outer plane is only partly filled on TeO₂(110) (which keeps Te₂ of a plane of Te₄). Such a face's bare levels may be far from a real surface's, and so may the line-up where the crystals hardly bond. Against measurements of liquid metals on crystals with a gap, this method's works of separation did worse than predicting no change. They are those of ideal, clean faces, and can be many times the measured ones, above all on diamond, SiC and nitrides. Where a line on other endings gives only their values, their warnings weren't printed. Such an ending may have a field, charge in its bands, next to no gap or rearranged atoms, as about half of those in a test of junctions did.", "warnings": ["Nothing tests whether the two crystals would react, or whether this interface could be grown. Other faces, endings or oxygen contents can give very different values."], "substrate": {"formula": "TeO2", "space_group": "P4_12_12", "lattice_lengths_A": [4.776, 4.776, 7.6], "face": "(110)", "cells_in_the_ending": 1, "outer_planes_before_relaxing": "Te₂, O₂ at 0.4 Å, O₂ at 1.3 Å, O₂ at 2.0 Å", "hse06_gap_eV": 4.13, "spin_orbit_coupling_included": true, "bare_ionisation_energy_eV": 6.07, "bare_electron_affinity_eV": 1.94}, "film": {"formula": "HfTe2", "space_group": "P-3m1", "lattice_lengths_A": [3.964, 3.964, 6.768], "face": "(0001)", "cells_in_the_ending": 1, "outer_planes_before_relaxing": "Te, Hf at 1.7 Å", "bare_work_function_eV": 4.75}, "fit": "4 cells of HfTe₂(0001) on 1 of TeO₂(110), with [1-100] along [1-10], in 51.3 Å² and 96 atoms; the film is strained by −1.6% and −4.1% in the plane and +2.2% along its normal", "values": {"electron_barrier_eV": 2.79, "hole_barrier_eV": 1.33, "work_of_separation_J_per_m2": 0.21, "shortest_distance_across_A": 3.53, "interface_dipole_eV": 0.01}, "standard_errors": {}, "definitions": {"electron_barrier_eV": "The substrate's conduction edge less the Fermi level.", "hole_barrier_eV": "The Fermi level less the substrate's valence edge.", "work_of_separation_J_per_m2": "The energy to part the interface into two relaxed slabs, with the film still strained.", "shortest_distance_across_A": "The shortest distance between an atom of the substrate and one of the film.", "interface_dipole_eV": "How far joining raises the film's levels against the substrate's, from where a common vacuum level puts them."}, "search": ["the learned potential PET-MAD, with D3's dispersion, relaxed 32 placings of 2 pairs of endings, and has a work of separation of 0.27 J/m² for this one", "TeO₂ ends, before relaxing and in one cell of its face, in Te₂, O₂ at 0.4 Å, O₂ at 1.3 Å, O₂ at 2.0 Å", "HfTe₂ ends, before relaxing and in one cell of its face, in Te, Hf at 1.7 Å"], "other_endings": ["in the same DFT with TeO₂ ending in O, Te₂ at 0.5 Å, O at 0.8 Å, O₂ at 1.7 Å, which ranks 0.06 J/m² behind: electron barrier 2.51 eV, hole barrier 1.62 eV, dipole −0.14 eV and work of separation 0.22 J/m²"], "bonding": "shortest distance across 3.53 Å (Te–O, the film's atom first); contacts within 1.17 times their covalent radii and 0.7 Å of both atoms' shortest: none", "structure": {"cell_A": [[6.754, 0.0, 0.0], [0.0, 7.6, 0.0], [0.0, 0.0, 48.0]], "symbols": "Te Te O O O O O O O O Te Te Te Te O O O O O O O O Te Te Te Te O O O O O O O O Te Te Te Te O O O O O O O O Te Te Te Te O O O O O O O O Te Te Te Te O O O O O O O O Te Te Te Hf Te Te Hf Te Te Hf Te Te Hf Te Te Hf Te Te Hf Te Te Hf Te Te Hf Te", "substrate_atoms": 72, "positions_from_the_learned_potential_A": [[3.28, 1.98, 7.41], [0.07, 0.45, 7.4], [2.22, 0.45, 7.67], [4.8, 1.0, 6.94], [0.13, 1.95, 8.52], [6.41, 6.65, 8.54], [2.91, 5.32, 9.28], [3.73, 2.4, 9.22], [1.33, 3.46, 10.37], [5.44, 4.39, 10.03], [3.36, 4.0, 10.45], [0.11, 2.04, 10.64], [6.61, 5.78, 10.54], [3.36, 7.57, 10.73], [5.36, 7.1, 11.1], [1.27, 0.55, 10.81], [3.7, 1.39, 11.96], [2.87, 6.18, 11.94], [6.36, 5.15, 12.58], [0.43, 2.32, 12.72], [4.71, 3.31, 13.58], [2.04, 4.29, 13.58], [0.0, 3.8, 13.84], [3.53, 1.9, 13.99], [3.22, 5.7, 13.99], [0.0, 0.0, 14.15], [2.04, 7.11, 14.4], [4.71, 0.49, 14.4], [0.41, 1.41, 15.33], [6.35, 6.19, 15.33], [2.97, 5.21, 16.03], [3.78, 2.39, 16.03], [1.34, 3.31, 16.96], [5.42, 4.29, 16.96], [3.38, 3.8, 17.22], [0.15, 1.9, 17.37], [6.6, 5.7, 17.37], [3.38, 0.0, 17.52], [5.42, 7.11, 17.78], [1.34, 0.49, 17.78], [3.78, 1.41, 18.71], [2.97, 6.19, 18.71], [6.35, 5.21, 19.41], [0.41, 2.39, 19.41], [4.71, 3.31, 20.34], [2.04, 4.29, 20.34], [0.0, 3.8, 20.59], [3.53, 1.9, 20.75], [3.22, 5.7, 20.75], [0.0, 0.0, 20.9], [2.04, 7.11, 21.15], [4.71, 0.49, 21.15], [0.4, 1.36, 22.15], [6.31, 6.13, 22.01], [3.05, 5.17, 22.77], [3.87, 2.37, 22.78], [1.4, 3.3, 23.71], [5.5, 4.33, 23.91], [3.41, 3.76, 24.0], [0.14, 1.96, 24.22], [6.66, 5.82, 24.09], [3.4, 0.18, 24.31], [5.43, 7.22, 24.41], [1.32, 0.57, 24.71], [3.84, 1.54, 25.44], [3.02, 6.2, 25.54], [0.02, 5.68, 26.18], [0.25, 2.72, 26.23], [4.61, 4.25, 26.92], [2.03, 4.5, 27.63], [6.7, 4.2, 27.31], [3.45, 5.67, 27.34], [6.74, 0.64, 41.06], [5.6, 6.34, 39.26], [1.08, 6.34, 37.46], [6.69, 0.65, 34.14], [5.54, 6.35, 32.35], [1.01, 6.35, 30.53], [6.74, 4.44, 41.06], [5.6, 2.54, 39.26], [1.08, 2.54, 37.46], [6.68, 4.45, 34.14], [5.56, 2.52, 32.34], [1.04, 2.53, 30.53], [3.36, 2.54, 41.06], [2.22, 0.64, 39.26], [4.46, 0.64, 37.46], [3.31, 2.55, 34.13], [2.18, 0.64, 32.34], [4.41, 0.65, 30.52], [3.36, 6.34, 41.06], [2.22, 4.44, 39.26], [4.46, 4.44, 37.46], [3.3, 6.34, 34.14], [2.14, 4.44, 32.34], [4.4, 4.43, 30.56]], "relaxed_positions_A": [[3.28, 1.98, 7.41], [0.07, 0.45, 7.4], [2.22, 0.45, 7.67], [4.8, 1.0, 6.94], [0.13, 1.95, 8.52], [6.41, 6.65, 8.54], [2.91, 5.32, 9.28], [3.73, 2.4, 9.22], [1.33, 3.46, 10.37], [5.44, 4.39, 10.03], [3.36, 4.0, 10.45], [0.11, 2.04, 10.64], [6.61, 5.78, 10.54], [3.36, 7.57, 10.73], [5.36, 7.1, 11.1], [1.27, 0.55, 10.81], [3.7, 1.39, 11.96], [2.87, 6.18, 11.94], [6.36, 5.15, 12.58], [0.43, 2.32, 12.72], [4.71, 3.31, 13.58], [2.04, 4.29, 13.58], [0.0, 3.8, 13.84], [3.53, 1.9, 13.99], [3.22, 5.7, 13.99], [0.0, 0.0, 14.15], [2.04, 7.11, 14.4], [4.71, 0.49, 14.4], [0.41, 1.41, 15.33], [6.35, 6.19, 15.33], [2.97, 5.21, 16.03], [3.78, 2.39, 16.03], [1.34, 3.31, 16.96], [5.42, 4.29, 16.96], [3.38, 3.8, 17.22], [0.15, 1.9, 17.37], [6.6, 5.7, 17.37], [3.38, 0.0, 17.52], [5.42, 7.11, 17.78], [1.34, 0.49, 17.78], [3.78, 1.41, 18.71], [2.97, 6.19, 18.71], [6.35, 5.21, 19.41], [0.41, 2.39, 19.41], [4.71, 3.31, 20.34], [2.04, 4.29, 20.34], [0.0, 3.8, 20.59], [3.53, 1.9, 20.75], [3.22, 5.7, 20.75], [0.0, 0.0, 20.9], [2.04, 7.11, 21.15], [4.71, 0.49, 21.15], [0.39, 1.36, 22.16], [6.32, 6.13, 22.02], [3.04, 5.18, 22.78], [3.87, 2.37, 22.8], [1.39, 3.3, 23.69], [5.49, 4.35, 23.92], [3.4, 3.77, 23.99], [0.14, 1.96, 24.19], [6.65, 5.83, 24.07], [3.41, 0.2, 24.3], [5.43, 7.23, 24.38], [1.32, 0.58, 24.69], [3.84, 1.47, 25.5], [3.04, 6.18, 25.5], [-0.04, 5.71, 26.19], [0.28, 2.76, 26.22], [4.6, 4.25, 26.97], [2.02, 4.63, 27.67], [6.69, 4.22, 27.29], [3.47, 5.71, 27.29], [6.74, 0.65, 41.05], [5.6, 6.34, 39.25], [1.08, 6.35, 37.45], [6.69, 0.65, 34.18], [5.55, 6.35, 32.39], [1.03, 6.35, 30.59], [6.74, 4.45, 41.05], [5.6, 2.54, 39.25], [1.08, 2.55, 37.45], [6.69, 4.45, 34.18], [5.56, 2.54, 32.39], [1.05, 2.54, 30.59], [3.36, 2.55, 41.05], [2.22, 0.64, 39.25], [4.46, 0.65, 37.45], [3.32, 2.55, 34.18], [2.18, 0.65, 32.39], [4.42, 0.65, 30.58], [3.36, 6.35, 41.05], [2.22, 4.44, 39.25], [4.46, 4.45, 37.45], [3.31, 6.34, 34.18], [2.16, 4.44, 32.38], [4.41, 4.44, 30.61]], "largest_force_eV_per_A": 0.064}, "run_times": ["structure search with the learned potential PET-MAD and D3 (96 atoms): 399 s on 16 vCPUs (AMD EPYC).", "r²SCAN+rVV10 potentials and edges of a bulk crystal in our DFT code (12 atoms): 5 s on 16 vCPUs (AMD EPYC).", "HSE06 band edges of a bulk crystal in our DFT code (12 atoms): 10 s on 16 vCPUs (AMD EPYC).", "r²SCAN+rVV10 relaxation of a slab in our DFT code, 5 runs (24 to 96 atoms): 15 to 372 s each on 16 vCPUs (AMD EPYC).", "r²SCAN+rVV10 single point of a slab in our DFT code, 5 runs (24 to 96 atoms): 31 to 600 s each on 16 vCPUs (AMD EPYC, Intel Xeon)."]}